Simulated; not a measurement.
{"formula": "BaNi4Ga2", "space_group": "P4_2/mnm", "property": "orbital make-up of the electronic states", "method": {"name": "r²SCAN, with Löwdin's projections of the states", "program": "our DFT code", "known_error": "In our tests on 61 crystals, our DFT code and VASP agreed within 0.05 eV on a centre and 1 point on a share nine times in ten, but another choice of orbitals often changes a share by 10 to 60% of itself, and typically moves a centre by 0.1 eV, or by 0.3 for an early metal's d and 0.7 for a metal's p."}, "notes": ["Our DFT code projects the states on free atoms' orbitals, made orthogonal by Löwdin's method, and our own script averages over energy, so counts and shares are approximate.", "A shell's centre is the mean energy of the middle 80% of its filled states, over all its element's atoms, and its marks are the means around their 10% and 90% points. Its count includes its share of the bonds, so a formally empty shell has one too.", "Energies are from the Fermi level, and states are counted down to −12 eV, or −17 for Ba 5p, Ga 4s and Ga 4p. A shell may have gaps between its marks, so its centre is a mean and needn't be a level. Weight in a distant band can pull a mark far out, and the centre too.", "Densities of states are of both spins, and are converged to about 5%, except beside narrow peaks and in dips. Those at the Fermi level are averaged over about 0.1 eV, so beside a steep edge they take in its tail.", "The rest of the states lies in shells that aren't named, such as most elements' outer s, or in no orbital, as between the atoms. Most metals' empty p shells aren't projected on, so their neighbours' counts and shares take in part of that weight.", "The empty d shell of Ba is projected on for the shares, and not for the counts.", "The d shell of Ba is wide enough to take in part of the neighbours' states, so its weight at the Fermi level can be too high.", "These states are calculated without spin–orbit coupling, which would split Ba 5p."], "caution": "The crystal's structure or ground state is in some doubt; see the notes after the results.", "structure": {"cell": {"a": 7.775, "c": 3.649}, "sites": [["Ba", "2a", 0, 0, 0], ["Ni", "8i", 0.1368, 0.5768, 0], ["Ga", "4f", 0.2689, 0.2689, 0]], "relaxed_in": "r²SCAN", "starting_structure": "a guess, made by putting other elements into a known structure and scaling its cell"}, "values": {"filled_shells": {"Ba 5p": {"electrons_per_atom": 5.9, "centre_eV": -13.35, "lower_mark_eV": -14.0, "upper_mark_eV": -10.8}, "Ni 3d": {"electrons_per_atom": 8.9, "centre_eV": -1.83, "lower_mark_eV": -3.3, "upper_mark_eV": -0.8}, "Ga 4s": {"electrons_per_atom": 1.5, "centre_eV": -6.56, "lower_mark_eV": -9.0, "upper_mark_eV": -2.8}, "Ga 4p": {"electrons_per_atom": 2.6, "centre_eV": -2.87, "lower_mark_eV": -7.6, "upper_mark_eV": -0.7}}, "states_at_the_fermi_level_per_eV_per_atom": 0.48, "mean_states_per_eV_per_atom_in_ranges_from_the_fermi_level": {"−1.5 to 0 eV": 1.62, "−0.3 to 0 eV": 0.56, "0 to 0.3 eV": 0.57, "0 to 1.5 eV": 0.52}, "shares_at_the_fermi_level_percent": {"Ni 3d": 61, "Ga 4p": 19, "Ba 5d": 9, "Ga 4s": 3, "the rest": 9}, "states_at_the_fermi_level_per_eV_per_atom_of_its_element": {"Ba 5d": 0.3, "Ni 3d": 0.51, "Ga 4s": 0.043, "Ga 4p": 0.32}}, "ground_state": {"method": "r²SCAN", "program": "our DFT code", "energy_above_hull_meV_per_atom": 195, "magnetic_order": "ferromagnetic"}, "notes_on_the_results": {"notes": ["Within 1.5 eV of the Fermi level the density of states, per eV and atom and averaged over about 0.1 eV, is highest (2.95) at −1.35 eV. It stays above half of that from −2.53 to −0.73 eV, which reaches beyond those 1.5 eV. Within 1.5 eV of the Fermi level it is lowest (0.32) at +1.25 eV.", "The remaining notes are on the crystal's structure and ground state.", "DFT often gives a metal weak moments that the real one lacks, so this one's may not be real."]}, "run_times": {"this_property": ["Our DFT code, r²SCAN single point with density of states, 2 runs (14 atoms, 250 k-points, 1,458-point k-mesh for the density of states, spin-polarised): 2.2 to 3.5 min each on 16 vCPUs (Intel Xeon).", "Of these, the runs added for the analysis of the shells (methods run: r²SCAN) used 57 vCPU-minutes.", "Of these, the runs added for the analysis of the Fermi level (methods run: r²SCAN) used 36 vCPU-minutes.", "A calculation may also rest on runs that weren't added for it."]}}